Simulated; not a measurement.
{"property": "energy of slip along a plane", "host": "MoSi2", "host_structure": "C11b", "slip": "slip by [1 0 0] on (0 1 1)", "condition": "−2% of biaxial strain", "series": ["The slip by [1 0 0] on (0 1 1) in C11b MoSi2, by biaxial strain"], "definition": "It's the generalised stacking-fault energy: the excess over the perfect crystal, for each unit of area, as the crystal above a plane slips on that below. Its highest value is the unstable fault energy, and isn't a dislocation's Peierls barrier. On the straight path the atoms and the cell relax only along the normal. Its second half mirrors its first. On the free path they also relax sideways, at right angles to the vector. No atom relaxes along the vector, and the plane keeps its smallest cell, so a lower route may exist. Where the plane has unlike gaps between its layers of atoms, the curve is for one of them, which the structure shows. The strain lies in the fault's plane, and the crystal is free along the normal.", "method": "r²SCAN, with plane waves and PAW, in a leaning periodic cell of 21 atoms with no vacuum, and one slip plane in its 21 Å. The learned potential PET-MAD mapped 121 shifts, up to 1.1 Å to either side of the straight path, in the unstrained neutral crystal, in each of 2 gaps between atomic planes, and chose the gap. Its lowest route gave the free path's starts. The plane waves faded out smoothly about a cutoff of 450 eV, with Gaussian smearing of 0.2 eV, and energies are taken to zero width. It was relaxed on 11×8×2 (generalised) k-points, and its energy is on 18×13×2. The DFT code's search for lower electronic states ran on each final structure, and included magnetic ones. PBEsol, RPBE and LDA repeated the highest points as single points on r²SCAN's structures, at 300, 300 and 300 eV. The structures were scaled by 0.998 for PBEsol, 1.010 for RPBE and 0.993 for LDA, which brings the pure host to that functional's own volume. There is no spin–orbit coupling, and no vibration or temperature. Neighbours are listed out to 3.14 Å, or to 1.22 times the nearest one's distance if that is more.", "known_errors": "The energy of slip hasn't been checked against measurements. Cells half as long again moved six curves' tops by 0.3% on average. A search on a wider grid, with about four times the points, found no lower unbroken path for any of 20 curves drawn at random. The effect of strain or of carriers hasn't been checked against measurements.", "geometry_r2SCAN": {"vector_in_the_printed_cells_ang": [-3.138, 0.0, 0.0], "its_length_ang": 3.138, "gap_between_the_atomic_planes_ang": 0.982}, "straight_path": {"highest_energy_mJ_per_m2": {"r2SCAN": 2188, "PBEsol": 2243, "RPBE": 1992, "LDA": 2236}, "agreement": "The methods agree on the sign. They span 251, or 12% of their mean size.", "its_share_of_the_vector": 0.5, "steepest_slope_r2SCAN_GPa": 24.78, "curve_r2SCAN": {"share_of_the_vector": [0.083, 0.167, 0.25, 0.333, 0.417, 0.5], "energy_mJ_per_m2": [308, 930, 1510, 1935, 2137, 2188], "restoring_stress_GPa": [20.92, 24.15, 19.6, 11.42, 4.24, -0.03], "expansion_along_the_normal_ang": [0.03, 0.11, 0.19, 0.29, 0.37, 0.4], "shortest_distance_across_the_plane_ang": ["Si–Si 2.46", "Si–Si 2.42", "Si–Si 2.41", "Si–Si 2.41", "Si–Si 2.42", "Si–Si 2.42"]}, "at_the_highest_point_r2SCAN": {"on_the_coarser_mesh_mJ_per_m2": 2183, "nearest_inequivalent_atoms": [{"element": "Mo", "height_ang": -4.69, "neighbours_ang": "2 Si at 2.563, 1 Si at 2.570, 2 Si at 2.577, 3 Si at 2.584, 2 Si at 2.615, 2 Mo at 3.138", "bader_charge_e": 0.12}, {"element": "Si", "height_ang": -3.67, "neighbours_ang": "2 Mo at 2.542, 1 Si at 2.543, 2 Mo at 2.577, 2 Si at 2.579, 1 Mo at 2.584, 2 Si at 2.626, 1 Si at 3.092, 2 Si at 3.138", "bader_charge_e": -0.03}, {"element": "Si", "height_ang": -2.68, "neighbours_ang": "2 Si at 2.513, 2 Mo at 2.541, 1 Si at 2.543, 1 Mo at 2.547, 2 Si at 2.579, 2 Mo at 2.615, 2 Si at 3.138", "bader_charge_e": -0.03}, {"element": "Mo", "height_ang": -1.75, "neighbours_ang": "6 Si at 2.542, 2 Si at 2.548, 1 Si at 2.629, 2 Mo at 3.138", "bader_charge_e": 0.13}, {"element": "Si", "height_ang": -0.81, "neighbours_ang": "1 Si at 2.423, 2 Si at 2.513, 2 Mo at 2.544, 1 Mo at 2.550, 1 Mo at 2.629, 1 Si at 3.092, 2 Si at 3.138", "bader_charge_e": -0.14}], "cell_ang": [[3.138, 0.0, 0.0], [1.569, 4.14, 0.0], [-1.569, -0.067, 21.331]], "atoms_ang": ["Si 1.569 0.577 0.447", "Mo 1.569 2.949 1.445", "Si 3.138 1.180 2.458", "Si 3.138 3.525 3.439", "Mo 1.569 1.756 4.430", "Si 0.000 -0.012 5.457", "Si 3.138 2.332 6.441", "Mo 1.569 0.564 7.371", "Si 1.569 2.935 8.310", "Si 1.569 1.140 9.937", "Mo 1.569 3.511 10.875", "Si 0.000 1.743 11.806", "Si 3.138 4.087 12.790", "Mo 1.569 2.319 13.817", "Si 0.000 0.550 14.808", "Si 0.000 2.895 15.789", "Mo 1.569 1.126 16.802", "Si 1.569 3.498 17.799", "Si 0.000 1.702 18.784", "Mo 3.138 4.074 19.789", "Si 1.569 2.305 20.793"]}}, "free_path": "It leapt 1.5 Å sideways between two points, past a ridge that wasn't calculated, so it gives no barrier.", "perfect_crystal_r2SCAN": {"space_group": "I4/mmm (139)", "unstrained_cell_to_which_the_indices_refer": {"a_ang": 3.202, "b_ang": 3.202, "c_ang": 7.818, "alpha": 90.0, "beta": 90.0, "gamma": 90.0}, "bulk_modulus_at_fixed_shape_and_sites_GPa": 222, "stress_xx_yy_zz_GPa_tension_positive": [-10.0, -13.0, 0.0], "atoms": [{"element": "Si", "neighbours_ang": "1 Si at 2.542, 2 Mo at 2.569, 1 Mo at 2.575, 2 Si at 2.579, 2 Mo at 2.596, 2 Si at 2.619, 2 Si at 3.138", "bader_charge_e": -0.05}, {"element": "Mo", "neighbours_ang": "4 Si at 2.569, 2 Si at 2.575, 4 Si at 2.596, 2 Mo at 3.138", "bader_charge_e": 0.11}]}, "run_times": ["r²SCAN relaxation of the perfect crystal, in the DFT code (3 atoms): 56 s on 8 vCPUs (AMD EPYC).", "a search of paths of slip on the learned potential PET-MAD (12 atoms): 37 s on 16 vCPUs (Intel Xeon).", "r²SCAN single points of the perfect crystal, in the DFT code (21 atoms): 338 s on 8 vCPUs (Intel Xeon).", "r²SCAN relaxations and single points along a slip, in the DFT code, 3 runs (21 atoms): 1,010 to 7,346 s each on 16 vCPUs (AMD EPYC, Intel Xeon).", "PBEsol search for the perfect crystal's volume, in the DFT code (3 atoms): 12 s on 8 vCPUs (AMD EPYC).", "PBEsol single points on r²SCAN's structures, in the DFT code (21 atoms): 355 s on 16 vCPUs (Intel Xeon).", "RPBE search for the perfect crystal's volume, in the DFT code (3 atoms): 15 s on 8 vCPUs (AMD EPYC).", "RPBE single points on r²SCAN's structures, in the DFT code (21 atoms): 191 s on 16 vCPUs (AMD EPYC).", "LDA search for the perfect crystal's volume, in the DFT code (3 atoms): 12 s on 8 vCPUs (AMD EPYC).", "LDA single points on r²SCAN's structures, in the DFT code (21 atoms): 125 s on 16 vCPUs (AMD EPYC)."]}